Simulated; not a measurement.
{"formula": "Zr4GaGe3", "space_group": "Pm", "property": "orbital make-up of the electronic states", "method": {"name": "r²SCAN, with Löwdin's projections of the states", "program": "our DFT code", "known_error": "In our tests on 61 crystals, our DFT code and VASP agreed within 0.05 eV on a centre and 1 point on a share nine times in ten, but another choice of orbitals often changes a share by 10 to 60% of itself, and typically moves a centre by 0.1 eV, or by 0.3 for an early metal's d and 0.7 for a metal's p."}, "notes": ["Our DFT code projects the states on free atoms' orbitals, made orthogonal by Löwdin's method, and our own script averages over energy, so counts and shares are approximate.", "A shell's centre is the mean energy of the middle 80% of its filled states, over all its element's atoms, and its marks are the means around their 10% and 90% points. Its count includes its share of the bonds, so a formally empty shell has one too.", "Energies are from the Fermi level, and states are counted down to −17 eV. A shell may have gaps between its marks, so its centre is a mean and needn't be a level. Weight in a distant band can pull a mark far out, and the centre too.", "Densities of states are of both spins, and are converged to about 5%, except beside narrow peaks and in dips. Those at the Fermi level are averaged over about 0.1 eV, so beside a steep edge they take in its tail.", "The rest of the states lies in shells that aren't named, such as most elements' outer s, or in no orbital, as between the atoms. Most metals' empty p shells aren't projected on, so their neighbours' counts and shares take in part of that weight."], "values": {"filled_shells": {"Zr 4d": {"electrons_per_atom": 3.1, "centre_eV": -2.07, "lower_mark_eV": -6.2, "upper_mark_eV": -0.4}, "Ga 4s": {"electrons_per_atom": 1.1, "centre_eV": -6.93, "lower_mark_eV": -10.3, "upper_mark_eV": -3.3}, "Ga 4p": {"electrons_per_atom": 2.3, "centre_eV": -2.93, "lower_mark_eV": -7.9, "upper_mark_eV": -1.1}, "Ge 4s": {"electrons_per_atom": 1.3, "centre_eV": -9.26, "lower_mark_eV": -11.2, "upper_mark_eV": -5.7}, "Ge 4p": {"electrons_per_atom": 2.9, "centre_eV": -3.33, "lower_mark_eV": -6.5, "upper_mark_eV": -1.5}}, "states_at_the_fermi_level_per_eV_per_atom": 0.42, "mean_states_per_eV_per_atom_in_ranges_from_the_fermi_level": {"−1.5 to 0 eV": 0.58, "−0.3 to 0 eV": 0.45, "0 to 0.3 eV": 0.36, "0 to 1.5 eV": 0.42}, "shares_at_the_fermi_level_percent": {"Zr 4d": 83, "Ge 4p": 8, "Ga 4p": 4, "Ge 4s": 1, "the rest": 5}, "states_at_the_fermi_level_per_eV_per_atom_of_its_element": {"Zr 4d": 0.7, "Ga 4s": 0.01, "Ga 4p": 0.12, "Ge 4s": 0.009, "Ge 4p": 0.092}}, "structure": {"cell": {"a": 5.429, "b": 3.874, "c": 7.18, "beta": 89.87}, "sites": [["Zr", "1a", 0, 0, 0], ["Zr", "1a", 0.2391, 0, 0.4986], ["Zr", "1b", 0.4841, 0.5, 0.8576], ["Zr", "1b", 0.7311, 0.5, 0.354], ["Ga", "1a", 0.7153, 0, 0.6351], ["Ge", "1a", 0.5225, 0, 0.1286], ["Ge", "1b", 0.0028, 0.5, 0.7192], ["Ge", "1b", 0.2091, 0.5, 0.2259]], "relaxed_in": "r²SCAN", "starting_structure": "a guess, made by putting other elements into another crystal's structure, and relaxing or resizing it with learned potentials"}, "ground_state": {"method": "r²SCAN", "program": "our DFT code", "energy_above_hull_meV_per_atom": 0, "magnetic_order": "none"}, "notes_on_the_results": {"notes": ["Within 1.5 eV of the Fermi level the density of states, per eV and atom and averaged over about 0.1 eV, is highest (0.88) at −1.30 eV. It stays above half of that from −1.98 to −0.53 eV, which reaches beyond those 1.5 eV. Within 1.5 eV of the Fermi level it is lowest (0.17) at +0.40 eV."]}, "run_times": {"this_property": ["Our DFT code, r²SCAN single point with density of states (8 atoms, 315 k-points, 1,836-point k-mesh for the density of states): 33 s on 16 vCPUs (AMD EPYC)."]}}